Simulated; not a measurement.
{"material": "Fm-3m YSe(100) on Pnma Sr₂Sn(001)", "family": "metals on semiconductors and insulators", "design": {"substrate": "Sr2Sn", "film": "YSe", "fit": 1}, "method": "One abrupt interface between two stoichiometric slabs in vacuum, at 0 K, with the film strained to the substrate. Indices are on the axes of each space group's standard setting. Each crystal was relaxed beforehand in r²SCAN+rVV10 in VASP. The learned potential PET-MAD ranked its faces and endings, and with D3 chose the arrangement, and but for magnetic metals and some other magnets set the film's thinning and inner displacements and each slab's far face, which DFT holds as they are. r²SCAN+rVV10 in our DFT code (PAW, 480 eV, dipole correction) relaxed up to 6 Å on each side of the interface, and the same atoms of each slab alone, for up to three pairs of endings. The values are those of the pair with the highest work of separation less the cost of its two cuts, which is the potential's less what the bare slabs gain in DFT. Band edges are those of the unstrained bulk crystals in HSE06, plus any spin–orbit shift from r²SCAN in VASP, lined up by the atoms' potentials in each slab's middle, and followed to the interface along any field there.", "check_against_measurements": {"summary": "The barriers were compared with published measurements on 249 pairs, whatever face was measured and with a pair's two barriers related by its measured gap, and were 0.45 eV off for electrons and 0.53 for holes (root mean square), with the largest misses on wide gaps. Their differences between two substrates under one metal beat predicting none, though for electrons only narrowly without the gaps of over 5 eV, but those between two metals on one substrate didn't: they were 0.44 eV off against 0.38, though 70% of those measured at 0.2 eV or more had the right sign. The works were compared with those of 62 pairs, mostly from liquid drops on ceramics or glass and then raised by 28% (the median by which the solid metals' calculated surface energies exceed their liquids' measured surface tensions), and were 0.76 J/m² too high on average, most of all on nitrides, SiC and diamond, and their differences were worse than predicting none (1.04 against 0.54 J/m²). The dipole is unchecked. Where two metals' barriers were calculated to differ by 0.65 eV or more, the measured difference was typically a third of that, so a ranking of metals is the calculation's, and may not hold in real contacts. The 25 electron barriers that were calculated at 0.6 eV or less, with 1.5 eV or more for holes, were 0.5 eV too low on average. About a fifth of the library was added after this comparison: most of its magnets, ordered alloys and semimetals, every crystal of over 24 atoms, and those with Pr, Nd or a noble gas. Eleven electron barriers with those metals, seven of them Cr's, were then 0.77 eV off, or 0.43 without Cr on BN, which was 2.2 eV too low. Three more were stopped unfinished.", "properties": {"electron barrier": {"bar": "missed, with an error in a change of substrate of 0.63 eV, against a bar of 0.40 and 1.31 for predicting no change", "least_change_taken_as_resolved": "0.65 eV"}, "hole barrier": {"bar": "missed, with an error in a change of substrate of 0.80 eV, against a bar of 0.40 and 1.71 for predicting no change", "least_change_taken_as_resolved": "0.8 eV"}}, "failed": {"a barrier's change between two metals on one substrate": "an error of 0.44 eV, against a bar of 0.40 and 0.38 for predicting no change", "work of separation": "an error in a change of 1.04 J/m², against a bar of 0.45 and 0.54 for predicting no change"}}, "known_limit": "Against measurements of liquid metals on crystals with a gap, this method's works of separation did worse than predicting no change. They are those of ideal, clean faces, and can be many times the measured ones, above all on diamond, SiC and nitrides.", "warnings": ["Nothing tests how far the two crystals would react in time, or whether this interface could be grown. Other faces, endings or oxygen contents can give very different values."], "substrate": {"formula": "Sr2Sn", "space_group": "Pnma", "lattice_lengths_A": [8.388, 5.35, 10.078], "face": "(001)", "cells_in_the_ending": 1, "outer_planes_before_relaxing": "Sr, Sn at 0.7 Å, Sr at 1.1 Å, Sr at 2.6 Å", "on_the_relaxed_bare_face": "each element's outermost atom lies at a depth of 0.0 Å for Sr and 0.7 Å for Sn", "hse06_gap_eV": 0.53, "r2scan_rvv10_gap_without_spin_orbit_coupling_eV": 0.47, "spin_orbit_coupling_included": true, "bare_ionisation_energy_eV": 2.69, "bare_electron_affinity_eV": 2.16}, "film": {"formula": "YSe", "space_group": "Fm-3m", "lattice_lengths_A": [5.742, 5.742, 5.742], "face": "(100)", "cells_in_the_ending": 1, "outer_planes_before_relaxing": "YSe, YSe at 2.9 Å", "on_the_relaxed_bare_face": "each element's outermost atom lies at a depth of 0.0 Å for Se and 0.4 Å for Y", "note": "The lattice lengths are the unstrained crystal's, and the bare levels the strained film's.", "bare_work_function_eV": 2.67}, "fit": "8 cells of YSe(100) on 3 of Sr₂Sn(001), with [011] along [100], in 134.6 Å² and 170 atoms; the film is strained by +3.3% and −1.2% in the plane and +0.0% along its normal", "values": {"electron_barrier_eV": 0.38, "hole_barrier_eV": 0.15, "work_of_separation_J_per_m2": 0.78, "shortest_distance_across_A": 3.0, "interface_dipole_eV": 0.13}, "standard_errors": {}, "definitions": {"electron_barrier_eV": "The substrate's conduction edge less the Fermi level.", "hole_barrier_eV": "The Fermi level less the substrate's valence edge.", "work_of_separation_J_per_m2": "The energy to part the interface into two relaxed slabs, with the film still strained.", "shortest_distance_across_A": "The shortest distance between an atom of the substrate and one of the film.", "interface_dipole_eV": "How far joining raises the film's levels against the substrate's, from where a common vacuum level puts them."}, "search": ["the learned potential PET-MAD, with D3's dispersion, relaxed 32 placings, and has a work of separation of 0.78 J/m² for this one", "Sr₂Sn ends, before relaxing and in one cell of its face, in Sr, Sn at 0.7 Å, Sr at 1.1 Å, Sr at 2.6 Å", "YSe ends, before relaxing and in one cell of its face, in YSe, YSe at 2.9 Å"], "other_endings": [], "bonding": "shortest distance across 3.00 Å (Se–Sr, the film's atom first); contacts within 1.17 times their covalent radii and 0.7 Å of both atoms' shortest: Se–Sr 4.5 per nm² at 3.00–3.51 Å, Y–Sn 3.0 per nm² at 3.19–3.64 Å, Y–Sr 3.0 per nm² at 3.68–3.84 Å", "structure": {"cell_A": [[0.0, 8.388, 0.0], [-16.051, 0.0, 0.0], [0.0, 0.0, 51.2]], "symbols": "Sr Sn Sr Sr Sn Sr Sr Sn Sr Sr Sn Sr Sr Sn Sr Sr Sn Sr Sr Sn Sr Sr Sn Sr Sr Sn Sr Sr Sn Sr Sr Sn Sr Sr Sn Sr Sr Sn Sr Sr Sn Sr Sr Sn Sr Sr Sn Sr Sr Sn Sr Sr Sn Sr Sr Sn Sr Sr Sn Sr Sr Sn Sr Sr Sn Sr Sr Sn Sr Sr Sn Sr Sr Sn Sr Sr Sn Sr Sr Sn Sr Sr Sn Sr Sr Sn Sr Sr Sn Sr Y Se Y Se Y Se Y Se Y Se Y Se Y Se Y Se Y Se Y Se Y Se Y Se Y Se Y Se Y Se Y Se Y Se Y Se Y Se Y Se Y Se Y Se Y Se Y Se Y Se Y Se Y Se Y Se Y Se Y Se Y Se Y Se Y Se Y Se Y Se Y Se Y Se Y Se Y Se Y Se", "substrate_atoms": 90, "positions_from_the_learned_potential_A": [[-6.69, 3.94, 6.76], [-9.36, 2.15, 7.51], [-9.37, 7.22, 7.48], [-6.69, 1.19, 9.18], [-6.69, 6.26, 9.4], [-9.36, 4.05, 10.25], [-9.36, 8.21, 11.62], [-6.69, 2.11, 12.36], [-6.69, 5.5, 12.7], [-9.36, 2.88, 14.18], [-9.36, 6.28, 14.52], [-6.69, 0.18, 15.27], [-6.69, 4.37, 16.66], [-9.36, 2.09, 17.4], [-9.36, 7.08, 17.74], [-6.69, 1.31, 19.22], [-6.69, 6.3, 19.56], [-9.36, 4.02, 20.3], [-9.36, 8.21, 21.69], [-6.69, 2.11, 22.44], [-6.69, 5.5, 22.78], [-9.36, 2.88, 24.26], [-9.36, 6.28, 24.6], [-6.69, 0.18, 25.34], [-6.68, 4.33, 26.67], [-9.39, 2.05, 27.47], [-9.44, 7.17, 27.85], [-6.73, 1.12, 29.5], [-6.65, 6.22, 29.46], [-9.22, 4.2, 29.98], [-1.34, 3.94, 6.76], [-4.01, 2.15, 7.51], [-4.02, 7.22, 7.48], [-1.34, 1.19, 9.18], [-1.34, 6.26, 9.4], [-4.01, 4.05, 10.25], [-4.01, 8.21, 11.62], [-1.34, 2.11, 12.36], [-1.34, 5.5, 12.7], [-4.01, 2.88, 14.18], [-4.01, 6.28, 14.52], [-1.34, 0.18, 15.27], [-1.34, 4.37, 16.66], [-4.01, 2.09, 17.4], [-4.01, 7.08, 17.74], [-1.34, 1.31, 19.22], [-1.34, 6.3, 19.56], [-4.01, 4.02, 20.3], [-4.01, 8.21, 21.69], [-1.34, 2.11, 22.44], [-1.34, 5.5, 22.78], [-4.01, 2.88, 24.26], [-4.01, 6.28, 24.6], [-1.34, 0.18, 25.34], [-1.35, 4.33, 26.67], [-4.02, 2.03, 27.43], [-4.02, 7.2, 27.78], [-1.3, 1.12, 29.5], [-1.38, 6.22, 29.46], [-4.02, 4.16, 29.91], [-12.04, 3.94, 6.76], [-14.71, 2.15, 7.51], [-14.72, 7.22, 7.48], [-12.04, 1.19, 9.18], [-12.04, 6.26, 9.4], [-14.72, 4.05, 10.25], [-14.71, 8.21, 11.62], [-12.04, 2.11, 12.36], [-12.04, 5.5, 12.7], [-14.71, 2.88, 14.18], [-14.71, 6.28, 14.52], [-12.04, 0.18, 15.27], [-12.04, 4.37, 16.66], [-14.71, 2.09, 17.4], [-14.71, 7.08, 17.74], [-12.04, 1.31, 19.22], [-12.04, 6.3, 19.56], [-14.71, 4.02, 20.3], [-14.71, 8.21, 21.69], [-12.04, 2.11, 22.44], [-12.04, 5.5, 22.78], [-14.71, 2.88, 24.26], [-14.71, 6.28, 24.6], [-12.04, 0.18, 25.34], [-12.04, 4.32, 26.77], [-14.7, 2.05, 27.47], [-14.65, 7.17, 27.84], [-12.05, 1.2, 29.61], [-12.04, 6.24, 29.76], [-14.87, 4.2, 29.99], [-10.06, 2.48, 44.06], [-8.05, 4.58, 44.44], [-8.05, 4.58, 41.48], [-10.06, 2.48, 41.34], [-10.06, 2.49, 38.55], [-8.05, 4.58, 38.55], [-8.06, 4.54, 35.71], [-10.06, 2.47, 35.8], [-10.07, 2.43, 33.09], [-8.14, 4.58, 32.86], [-6.05, 2.48, 44.06], [-4.04, 4.58, 44.44], [-4.04, 4.58, 41.48], [-6.05, 2.48, 41.34], [-6.05, 2.49, 38.55], [-4.04, 4.58, 38.55], [-4.04, 4.54, 35.72], [-6.05, 2.47, 35.76], [-6.08, 2.5, 33.02], [-4.04, 4.59, 32.88], [-2.04, 2.48, 44.06], [-0.03, 4.58, 44.44], [-0.03, 4.58, 41.48], [-2.04, 2.48, 41.34], [-2.03, 2.49, 38.55], [-0.03, 4.58, 38.55], [-0.03, 4.54, 35.7], [-2.04, 2.47, 35.76], [-2.01, 2.49, 33.02], [-15.99, 4.57, 32.86], [-14.07, 2.48, 44.06], [-12.07, 4.58, 44.44], [-12.07, 4.58, 41.48], [-14.07, 2.48, 41.34], [-14.07, 2.49, 38.55], [-12.07, 4.58, 38.55], [-12.07, 4.55, 35.69], [-14.08, 2.47, 35.8], [-14.07, 2.43, 33.09], [-12.07, 4.46, 32.85], [-10.06, 6.68, 44.06], [-8.05, 0.39, 44.44], [-8.05, 0.38, 41.48], [-10.06, 6.68, 41.34], [-10.06, 6.68, 38.55], [-8.05, 0.39, 38.55], [-8.05, 0.4, 35.63], [-10.06, 6.67, 35.62], [-10.21, 6.7, 32.7], [-8.07, 0.38, 32.68], [-6.05, 6.68, 44.06], [-4.04, 0.39, 44.44], [-4.04, 0.38, 41.48], [-6.05, 6.68, 41.34], [-6.05, 6.68, 38.55], [-4.04, 0.39, 38.55], [-4.04, 0.41, 35.61], [-6.05, 6.67, 35.58], [-6.12, 6.65, 32.54], [-4.04, 0.39, 32.62], [-2.04, 6.68, 44.06], [-0.03, 0.39, 44.44], [-0.03, 0.38, 41.48], [-2.04, 6.68, 41.34], [-2.03, 6.68, 38.55], [-0.03, 0.39, 38.55], [-0.04, 0.4, 35.63], [-2.04, 6.67, 35.58], [-1.96, 6.65, 32.54], [-0.02, 0.38, 32.69], [-14.07, 6.68, 44.06], [-12.07, 0.39, 44.44], [-12.07, 0.38, 41.48], [-14.07, 6.68, 41.34], [-14.07, 6.68, 38.55], [-12.07, 0.39, 38.55], [-12.06, 0.4, 35.66], [-14.08, 6.67, 35.62], [-13.93, 6.69, 32.71], [-12.07, 0.46, 32.76]], "relaxed_positions_A": [[-6.69, 3.94, 6.76], [-9.36, 2.15, 7.51], [-9.37, 7.22, 7.48], [-6.69, 1.19, 9.18], [-6.69, 6.26, 9.4], [-9.36, 4.05, 10.25], [-9.36, 8.21, 11.62], [-6.69, 2.11, 12.36], [-6.69, 5.5, 12.7], [-9.36, 2.88, 14.18], [-9.36, 6.28, 14.52], [-6.69, 0.18, 15.27], [-6.69, 4.37, 16.66], [-9.36, 2.09, 17.4], [-9.36, 7.08, 17.74], [-6.69, 1.31, 19.22], [-6.69, 6.3, 19.56], [-9.36, 4.02, 20.3], [-9.36, 8.21, 21.69], [-6.69, 2.11, 22.44], [-6.69, 5.5, 22.78], [-9.36, 2.88, 24.26], [-9.36, 6.28, 24.6], [-6.69, 0.18, 25.34], [-6.67, 4.33, 26.66], [-9.38, 2.05, 27.47], [-9.42, 7.17, 27.83], [-6.74, 1.12, 29.5], [-6.64, 6.2, 29.47], [-9.22, 4.23, 29.98], [-1.34, 3.94, 6.76], [-4.01, 2.15, 7.51], [-4.02, 7.22, 7.48], [-1.34, 1.19, 9.18], [-1.34, 6.26, 9.4], [-4.01, 4.05, 10.25], [-4.01, 8.21, 11.62], [-1.34, 2.11, 12.36], [-1.34, 5.5, 12.7], [-4.01, 2.88, 14.18], [-4.01, 6.28, 14.52], [-1.34, 0.18, 15.27], [-1.34, 4.37, 16.66], [-4.01, 2.09, 17.4], [-4.01, 7.08, 17.74], [-1.34, 1.31, 19.22], [-1.34, 6.3, 19.56], [-4.01, 4.02, 20.3], [-4.01, 8.21, 21.69], [-1.34, 2.11, 22.44], [-1.34, 5.5, 22.78], [-4.01, 2.88, 24.26], [-4.01, 6.28, 24.6], [-1.34, 0.18, 25.34], [-1.36, 4.33, 26.67], [-4.02, 2.03, 27.4], [-4.01, 7.19, 27.77], [-1.29, 1.12, 29.51], [-1.39, 6.2, 29.48], [-4.02, 4.16, 29.88], [-12.04, 3.94, 6.76], [-14.71, 2.15, 7.51], [-14.72, 7.22, 7.48], [-12.04, 1.19, 9.18], [-12.04, 6.26, 9.4], [-14.72, 4.05, 10.25], [-14.71, 8.21, 11.62], [-12.04, 2.11, 12.36], [-12.04, 5.5, 12.7], [-14.71, 2.88, 14.18], [-14.71, 6.28, 14.52], [-12.04, 0.18, 15.27], [-12.04, 4.37, 16.66], [-14.71, 2.09, 17.4], [-14.71, 7.08, 17.74], [-12.04, 1.31, 19.22], [-12.04, 6.3, 19.56], [-14.71, 4.02, 20.3], [-14.71, 8.21, 21.69], [-12.04, 2.11, 22.44], [-12.04, 5.5, 22.78], [-14.71, 2.88, 24.26], [-14.71, 6.28, 24.6], [-12.04, 0.18, 25.34], [-12.04, 4.33, 26.76], [-14.71, 2.06, 27.47], [-14.66, 7.17, 27.83], [-12.04, 1.2, 29.57], [-12.04, 6.23, 29.72], [-14.86, 4.23, 29.99], [-10.06, 2.46, 44.08], [-8.06, 4.56, 44.45], [-8.06, 4.55, 41.49], [-10.06, 2.46, 41.36], [-10.06, 2.46, 38.57], [-8.06, 4.56, 38.57], [-8.06, 4.53, 35.7], [-10.06, 2.46, 35.8], [-10.05, 2.41, 33.09], [-8.14, 4.58, 32.86], [-6.05, 2.46, 44.08], [-4.04, 4.56, 44.45], [-4.04, 4.55, 41.49], [-6.05, 2.46, 41.36], [-6.05, 2.46, 38.57], [-4.04, 4.56, 38.57], [-4.04, 4.53, 35.7], [-6.04, 2.46, 35.76], [-6.1, 2.49, 33.03], [-4.04, 4.58, 32.85], [-2.04, 2.46, 44.08], [-0.03, 4.56, 44.45], [-0.03, 4.55, 41.49], [-2.04, 2.46, 41.36], [-2.04, 2.46, 38.57], [-0.03, 4.56, 38.57], [-0.03, 4.53, 35.7], [-2.04, 2.46, 35.76], [-1.98, 2.48, 33.03], [-15.99, 4.57, 32.86], [-14.08, 2.46, 44.08], [-12.07, 4.56, 44.45], [-12.07, 4.55, 41.49], [-14.08, 2.46, 41.36], [-14.07, 2.46, 38.57], [-12.07, 4.56, 38.57], [-12.07, 4.54, 35.71], [-14.07, 2.46, 35.8], [-14.09, 2.4, 33.09], [-12.07, 4.46, 32.85], [-10.06, 6.65, 44.08], [-8.06, 0.36, 44.45], [-8.06, 0.36, 41.49], [-10.06, 6.65, 41.36], [-10.06, 6.66, 38.57], [-8.06, 0.36, 38.57], [-8.05, 0.39, 35.62], [-10.06, 6.66, 35.68], [-10.2, 6.71, 32.78], [-8.07, 0.38, 32.67], [-6.05, 6.65, 44.08], [-4.04, 0.36, 44.45], [-4.04, 0.36, 41.49], [-6.05, 6.65, 41.36], [-6.05, 6.66, 38.57], [-4.04, 0.36, 38.57], [-4.04, 0.39, 35.6], [-6.05, 6.66, 35.61], [-6.14, 6.66, 32.59], [-4.04, 0.39, 32.65], [-2.04, 6.65, 44.08], [-0.03, 0.36, 44.45], [-0.03, 0.36, 41.49], [-2.04, 6.65, 41.36], [-2.04, 6.66, 38.57], [-0.03, 0.36, 38.57], [-0.04, 0.39, 35.62], [-2.03, 6.66, 35.61], [-1.93, 6.65, 32.6], [-0.01, 0.38, 32.67], [-14.08, 6.65, 44.08], [-12.07, 0.36, 44.45], [-12.07, 0.36, 41.49], [-14.08, 6.65, 41.36], [-14.07, 6.66, 38.57], [-12.07, 0.36, 38.57], [-12.07, 0.38, 35.65], [-14.07, 6.66, 35.68], [-13.94, 6.72, 32.79], [-12.07, 0.47, 32.73]], "largest_force_eV_per_A": 0.056}, "run_times": ["structure search with the learned potential PET-MAD and D3 (170 atoms): 152 s on 16 vCPUs (AMD EPYC).", "r²SCAN+rVV10 potentials and edges of a bulk crystal in our DFT code (12 atoms): 5 s on 16 vCPUs (AMD EPYC).", "HSE06 band edges of a bulk crystal in our DFT code (12 atoms): 15 s on 16 vCPUs (Intel Xeon).", "r²SCAN+rVV10 relaxation of a slab in our DFT code, 3 runs (80 to 170 atoms): 55 to 646 s each on 16 vCPUs (AMD EPYC, Intel Xeon).", "r²SCAN+rVV10 single point of a slab in our DFT code (170 atoms): 397 s on 60 vCPUs (Intel Xeon).", "r²SCAN+rVV10 single point of a slab in our DFT code, 2 runs (80 to 90 atoms): 41 to 111 s each on 16 vCPUs (AMD EPYC, Intel Xeon)."]}